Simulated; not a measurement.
{"material": "I4/mmm MoSi₂(001) on Pnma Zr₃N₄(100)", "family": "metals on semiconductors and insulators", "design": {"substrate": "Zr3N4", "film": "MoSi2", "fit": 1}, "method": "One abrupt interface between two stoichiometric slabs in vacuum, at 0 K, with the film strained to the substrate. Indices are on the axes of each space group's standard setting. Each crystal was relaxed beforehand in r²SCAN+rVV10 in VASP. The learned potential PET-MAD ranked its faces and endings, and with D3 chose the arrangement, and but for magnetic metals and some other magnets set the film's thinning and inner displacements and each slab's far face, which DFT holds as they are. r²SCAN+rVV10 in our DFT code (PAW, 480 eV, dipole correction) relaxed up to 6 Å on each side of the interface, and the same atoms of each slab alone, for up to three pairs of endings. The values are those of the pair with the highest work of separation less the cost of its two cuts, which is the potential's less what the bare slabs gain in DFT. Band edges are those of the unstrained bulk crystals in HSE06, plus any spin–orbit shift from r²SCAN in VASP, lined up by the atoms' potentials in each slab's middle, and followed to the interface along any field there.", "check_against_measurements": {"summary": "The barriers were compared with published measurements on 249 pairs, whatever face was measured and with a pair's two barriers related by its measured gap, and were 0.45 eV off for electrons and 0.53 for holes (root mean square), with the largest misses on wide gaps. Their differences between two substrates under one metal beat predicting none, though for electrons only narrowly without the gaps of over 5 eV, but those between two metals on one substrate didn't: they were 0.44 eV off against 0.38, though 70% of those measured at 0.2 eV or more had the right sign. The works were compared with those of 62 pairs, mostly from liquid drops on ceramics or glass and then raised by 28% (the median by which the solid metals' calculated surface energies exceed their liquids' measured surface tensions), and were 0.76 J/m² too high on average, most of all on nitrides, SiC and diamond, and their differences were worse than predicting none (1.04 against 0.54 J/m²). The dipole is unchecked. Where two metals' barriers were calculated to differ by 0.65 eV or more, the measured difference was typically a third of that, so a ranking of metals is the calculation's, and may not hold in real contacts. The 25 electron barriers that were calculated at 0.6 eV or less, with 1.5 eV or more for holes, were 0.5 eV too low on average. About a fifth of the library was added after this comparison: most of its magnets, ordered alloys and semimetals, every crystal of over 24 atoms, and those with Pr, Nd or a noble gas. Eleven electron barriers with those metals, seven of them Cr's, were then 0.77 eV off, or 0.43 without Cr on BN, which was 2.2 eV too low. Three more were stopped unfinished.", "properties": {"electron barrier": {"bar": "missed, with an error in a change of substrate of 0.63 eV, against a bar of 0.40 and 1.31 for predicting no change", "least_change_taken_as_resolved": "0.65 eV"}, "hole barrier": {"bar": "missed, with an error in a change of substrate of 0.80 eV, against a bar of 0.40 and 1.71 for predicting no change", "least_change_taken_as_resolved": "0.8 eV"}}, "failed": {"a barrier's change between two metals on one substrate": "an error of 0.44 eV, against a bar of 0.40 and 0.38 for predicting no change", "work of separation": "an error in a change of 1.04 J/m², against a bar of 0.45 and 0.54 for predicting no change"}}, "known_limit": "Against measurements of liquid metals on crystals with a gap, this method's works of separation did worse than predicting no change. They are those of ideal, clean faces, and can be many times the measured ones, above all on diamond, SiC and nitrides.", "warnings": ["Only those faces of Zr₃N₄ that have small cells were tried, so it may have one of lower energy.", "Nothing tests how far the two crystals would react in time, or whether this interface could be grown. Other faces, endings or oxygen contents can give very different values."], "caution": "Some of these results are doubtful; see the notes after them.", "substrate": {"formula": "Zr3N4", "space_group": "Pnma", "lattice_lengths_A": [9.764, 3.279, 10.813], "face": "(100)", "cells_in_the_ending": 1, "outer_planes_before_relaxing": "N, Zr at 0.7 Å, ZrN at 1.1 Å, N at 1.5 Å (the cut goes through a plane of N₂, and leaves it partly filled, with N)", "on_the_relaxed_bare_face": "each element's outermost atom lies at a depth of 0.0 Å for N and 0.3 Å for Zr", "hse06_gap_eV": 1.95, "r2scan_rvv10_gap_without_spin_orbit_coupling_eV": 1.4, "spin_orbit_coupling_included": true, "bare_ionisation_energy_eV": 5.42, "bare_electron_affinity_eV": 3.47}, "film": {"formula": "MoSi2", "space_group": "I4/mmm", "lattice_lengths_A": [3.198, 3.198, 7.817], "face": "(001)", "cells_in_the_ending": 1, "outer_planes_before_relaxing": "Si, Mo at 1.3 Å, Si at 2.6 Å", "on_the_relaxed_bare_face": "each element's outermost atom lies at a depth of 0.0 Å for Si and 1.2 Å for Mo", "note": "The lattice lengths are the unstrained crystal's, and the bare levels the strained film's.", "bare_work_function_eV": 4.63}, "fit": "7 cells of MoSi₂(001) on 2 of Zr₃N₄(100), with [100] along [010], in 70.9 Å² and 203 atoms; the film is strained by +2.5% and −3.4% in the plane and +0.6% along its normal", "values": {"electron_barrier_eV": 0.15, "hole_barrier_eV": 1.81, "work_of_separation_J_per_m2": 2.73, "shortest_distance_across_A": 1.72, "interface_dipole_eV": 1.01}, "standard_errors": {"electron_barrier_eV": 0.2, "hole_barrier_eV": 0.2, "interface_dipole_eV": 0.2}, "definitions": {"electron_barrier_eV": "The substrate's conduction edge less the Fermi level.", "hole_barrier_eV": "The Fermi level less the substrate's valence edge.", "work_of_separation_J_per_m2": "The energy to part the interface into two relaxed slabs, with the film still strained.", "shortest_distance_across_A": "The shortest distance between an atom of the substrate and one of the film.", "interface_dipole_eV": "How far joining raises the film's levels against the substrate's, from where a common vacuum level puts them.", "standard_errors": "Rough allowances for tied endings, a field in a slab, charge in r²SCAN's bands or a semimetal's gap on the k-mesh. They aren't statistical, and leave out the method's own error."}, "search": ["the learned potential PET-MAD, with D3's dispersion, relaxed 30 placings of 3 pairs of endings, and has a work of separation of 2.70 J/m² for this one", "Zr₃N₄ ends, before relaxing and in one cell of its face, in N, Zr at 0.7 Å, ZrN at 1.1 Å, N at 1.5 Å (the cut goes through a plane of N₂, and leaves it partly filled, with N)", "MoSi₂ ends, before relaxing and in one cell of its face, in Si, Mo at 1.3 Å, Si at 2.6 Å"], "other_endings": ["in the same DFT with Zr₃N₄ ending in ZrN, N at 0.9 Å, ZrN at 1.3 Å, Zr at 1.6 Å (the cut goes through a plane of ZrN₂, and leaves it partly filled, with ZrN), which ranks 0.32 J/m² behind: electron barrier 0.30 eV, hole barrier 1.65 eV, dipole +1.01 eV and work of separation 2.33 J/m², with a bare ionisation energy of 5.27 eV for Zr₃N₄ and Si–N nearest across (its joined cell's furthest atom, of Si, moved 1.12 Å)", "in the same DFT with Zr₃N₄ ending in ZrN, N at 1.2 Å, ZrN at 1.6 Å, Zr at 1.9 Å (the cut goes through a plane of ZrN₂, and leaves it partly filled, with ZrN), which ranks 1.01 J/m² behind: electron barrier 1.15 eV, hole barrier 0.80 eV, dipole −0.35 eV and work of separation 1.61 J/m², with a bare ionisation energy of 5.78 eV for Zr₃N₄ and Si–N nearest across (its joined cell's furthest atom, of Zr, moved 0.73 Å)"], "bonding": "shortest distance across 1.72 Å (Si–N, the film's atom first); contacts within 1.17 times their covalent radii and 0.7 Å of both atoms' shortest: Si–N 8.5 per nm² at 1.72–2.09 Å, Mo–N 2.8 per nm² at 2.30 Å, Si–Zr 8.5 per nm² at 2.64–2.93 Å, Mo–Zr 2.8 per nm² at 3.27–3.32 Å", "structure": {"cell_A": [[3.279, 0.0, 0.0], [0.0, 21.627, 0.0], [0.0, 0.0, 50.4]], "symbols": "N Zr N Zr N Zr N N Zr N Zr N Zr N N Zr N Zr N Zr N N Zr N Zr N Zr N N Zr N Zr N Zr N N Zr N Zr N Zr N N Zr N Zr N Zr N N Zr N Zr N Zr N N Zr N Zr N Zr N N Zr N Zr N Zr N N Zr N Zr N Zr N N Zr N Zr N Zr N N Zr N Zr N Zr N N Zr N Zr N Zr N N Zr N Zr N Zr N N Zr N Zr N Zr N N Zr N Zr N Zr N N Zr N Zr N Zr N N Zr N Zr N Zr N N Zr N Zr N Zr N Si Mo Si Si Mo Si Si Mo Si Si Mo Si Si Mo Si Si Mo Si Si Mo Si Si Mo Si Si Mo Si Si Mo Si Si Mo Si Si Mo Si Si Mo Si Si Mo Si Si Mo Si Si Mo Si Si Mo Si Si Mo Si Si Mo Si Si Mo Si Si Mo Si", "substrate_atoms": 140, "positions_from_the_learned_potential_A": [[2.46, 2.87, 7.63], [0.81, 4.01, 7.93], [2.46, 0.19, 8.05], [0.82, 9.99, 8.64], [2.46, 5.67, 8.56], [0.82, 6.86, 9.36], [2.46, 8.45, 9.4], [0.82, 3.2, 9.82], [2.46, 1.74, 9.47], [0.82, 0.17, 10.5], [2.46, 4.37, 11.02], [0.82, 5.77, 11.04], [2.46, 9.45, 11.39], [2.46, 2.43, 11.97], [0.82, 8.4, 12.11], [0.82, 1.35, 12.69], [2.46, 5.1, 13.02], [0.82, 6.42, 13.06], [2.46, 10.62, 13.41], [0.82, 9.22, 14.27], [2.46, 7.73, 14.33], [0.82, 2.32, 14.58], [2.46, 3.81, 14.63], [0.82, 5.21, 15.49], [2.46, 1.01, 15.85], [0.82, 10.51, 15.89], [2.46, 6.75, 16.22], [2.46, 2.96, 16.85], [0.82, 7.85, 16.94], [0.82, 4.06, 17.57], [2.46, 0.3, 17.9], [0.82, 9.8, 17.94], [2.46, 5.6, 18.3], [0.82, 7.0, 19.16], [2.46, 8.49, 19.21], [0.82, 3.09, 19.46], [2.46, 1.6, 19.52], [0.82, 0.2, 20.38], [2.46, 4.4, 20.73], [0.82, 5.71, 20.77], [2.46, 9.47, 21.1], [2.46, 2.44, 21.73], [0.82, 8.37, 21.83], [0.82, 1.35, 22.45], [2.46, 5.1, 22.78], [0.82, 6.42, 22.82], [2.46, 10.62, 23.18], [0.82, 9.22, 24.04], [2.46, 7.73, 24.09], [0.82, 2.32, 24.35], [2.46, 3.81, 24.4], [0.82, 5.21, 25.26], [2.46, 1.01, 25.61], [0.82, 10.51, 25.65], [2.46, 6.74, 25.9], [2.46, 2.91, 26.72], [0.82, 7.84, 26.68], [0.82, 4.09, 27.33], [2.46, 0.31, 27.81], [0.82, 9.82, 27.69], [2.46, 5.6, 28.08], [0.82, 7.0, 28.73], [2.46, 8.5, 28.97], [0.82, 3.27, 29.36], [2.46, 1.77, 29.23], [0.82, 0.6, 30.47], [2.46, 4.63, 30.48], [0.82, 6.14, 30.62], [2.46, 9.6, 30.71], [0.83, 8.49, 32.08], [2.46, 13.69, 7.63], [0.81, 14.82, 7.93], [2.46, 11.01, 8.05], [0.82, 20.8, 8.64], [2.46, 16.48, 8.56], [0.82, 17.67, 9.36], [2.46, 19.27, 9.4], [0.82, 14.02, 9.82], [2.46, 12.56, 9.47], [0.82, 10.98, 10.5], [2.46, 15.19, 11.02], [0.82, 16.58, 11.04], [2.46, 20.27, 11.39], [2.46, 13.24, 11.97], [0.82, 19.21, 12.11], [0.82, 12.16, 12.69], [2.46, 15.92, 13.02], [0.82, 17.23, 13.06], [2.46, 21.43, 13.41], [0.82, 20.03, 14.27], [2.46, 18.54, 14.33], [0.82, 13.13, 14.58], [2.46, 14.62, 14.63], [0.82, 16.02, 15.49], [2.46, 11.82, 15.85], [0.82, 21.32, 15.89], [2.46, 17.57, 16.22], [2.46, 13.78, 16.85], [0.82, 18.66, 16.94], [0.82, 14.87, 17.57], [2.46, 11.12, 17.9], [0.82, 20.62, 17.94], [2.46, 16.42, 18.3], [0.82, 17.82, 19.16], [2.46, 19.31, 19.21], [0.82, 13.9, 19.46], [2.46, 12.41, 19.52], [0.82, 11.01, 20.38], [2.46, 15.21, 20.73], [0.82, 16.52, 20.77], [2.46, 20.28, 21.1], [2.46, 13.26, 21.73], [0.82, 19.18, 21.83], [0.82, 12.16, 22.45], [2.46, 15.92, 22.78], [0.82, 17.23, 22.82], [2.46, 21.43, 23.18], [0.82, 20.03, 24.04], [2.46, 18.54, 24.09], [0.82, 13.13, 24.35], [2.46, 14.62, 24.4], [0.82, 16.02, 25.26], [2.46, 11.82, 25.61], [0.82, 21.32, 25.65], [2.46, 17.54, 25.95], [2.46, 13.79, 26.63], [0.82, 18.61, 26.69], [0.82, 14.89, 27.37], [2.46, 11.14, 27.6], [0.82, 20.51, 27.57], [2.46, 16.4, 28.26], [0.82, 17.83, 29.08], [2.46, 19.37, 28.76], [0.82, 13.85, 29.29], [2.46, 12.29, 29.23], [0.82, 10.88, 29.87], [2.46, 15.05, 30.47], [0.82, 16.41, 30.76], [2.46, 20.5, 30.51], [0.82, 19.21, 30.88], [0.82, 0.89, 42.77], [2.45, 2.44, 41.51], [0.82, 0.89, 40.26], [2.46, 20.98, 38.96], [0.82, 0.9, 37.68], [2.46, 2.41, 36.37], [0.82, 0.85, 35.02], [2.46, 2.39, 33.75], [0.82, 0.83, 32.32], [0.82, 19.43, 42.77], [2.45, 20.98, 41.51], [0.82, 19.43, 40.26], [2.46, 17.89, 38.96], [0.82, 19.43, 37.68], [2.46, 20.98, 36.38], [0.82, 19.45, 35.12], [2.46, 20.94, 33.77], [0.82, 19.27, 32.61], [0.82, 16.34, 42.77], [2.45, 17.89, 41.51], [0.82, 16.34, 40.26], [2.46, 14.8, 38.96], [0.82, 16.34, 37.68], [2.46, 17.89, 36.42], [0.82, 16.35, 35.13], [2.46, 17.88, 33.94], [0.82, 16.49, 32.53], [0.82, 13.25, 42.77], [2.45, 14.8, 41.51], [0.82, 13.25, 40.26], [2.46, 11.71, 38.96], [0.82, 13.25, 37.68], [2.46, 14.81, 36.39], [0.82, 13.34, 35.05], [2.46, 14.87, 33.79], [0.82, 13.37, 32.47], [0.82, 10.16, 42.77], [2.45, 11.71, 41.51], [0.82, 10.16, 40.26], [2.46, 8.62, 38.96], [0.82, 10.16, 37.68], [2.46, 11.74, 36.39], [0.82, 10.15, 35.14], [2.46, 11.77, 33.82], [0.82, 10.36, 32.74], [0.82, 7.07, 42.77], [2.45, 8.62, 41.51], [0.82, 7.07, 40.26], [2.46, 5.53, 38.96], [0.82, 7.07, 37.68], [2.46, 8.59, 36.38], [0.82, 7.06, 35.04], [2.46, 8.61, 33.82], [0.82, 6.68, 32.27], [0.82, 3.98, 42.77], [2.45, 5.53, 41.51], [0.82, 3.98, 40.26], [2.46, 2.44, 38.96], [0.82, 3.98, 37.68], [2.46, 5.53, 36.38], [0.82, 3.94, 35.06], [2.46, 5.51, 33.8], [0.82, 3.91, 32.57]], "relaxed_positions_A": [[2.46, 2.87, 7.63], [0.81, 4.01, 7.93], [2.46, 0.19, 8.05], [0.82, 9.99, 8.64], [2.46, 5.67, 8.56], [0.82, 6.86, 9.36], [2.46, 8.45, 9.4], [0.82, 3.2, 9.82], [2.46, 1.74, 9.47], [0.82, 0.17, 10.5], [2.46, 4.37, 11.02], [0.82, 5.77, 11.04], [2.46, 9.45, 11.39], [2.46, 2.43, 11.97], [0.82, 8.4, 12.11], [0.82, 1.35, 12.69], [2.46, 5.1, 13.02], [0.82, 6.42, 13.06], [2.46, 10.62, 13.41], [0.82, 9.22, 14.27], [2.46, 7.73, 14.33], [0.82, 2.32, 14.58], [2.46, 3.81, 14.63], [0.82, 5.21, 15.49], [2.46, 1.01, 15.85], [0.82, 10.51, 15.89], [2.46, 6.75, 16.22], [2.46, 2.96, 16.85], [0.82, 7.85, 16.94], [0.82, 4.06, 17.57], [2.46, 0.3, 17.9], [0.82, 9.8, 17.94], [2.46, 5.6, 18.3], [0.82, 7.0, 19.16], [2.46, 8.49, 19.21], [0.82, 3.09, 19.46], [2.46, 1.6, 19.52], [0.82, 0.2, 20.38], [2.46, 4.4, 20.73], [0.82, 5.71, 20.77], [2.46, 9.47, 21.1], [2.46, 2.44, 21.73], [0.82, 8.37, 21.83], [0.82, 1.35, 22.45], [2.46, 5.1, 22.78], [0.82, 6.42, 22.82], [2.46, 10.62, 23.18], [0.82, 9.22, 24.04], [2.46, 7.73, 24.09], [0.82, 2.32, 24.35], [2.46, 3.81, 24.4], [0.82, 5.21, 25.26], [2.46, 1.01, 25.61], [0.82, 10.51, 25.65], [2.46, 6.74, 25.92], [2.46, 2.89, 26.7], [0.82, 7.84, 26.66], [0.82, 4.09, 27.37], [2.46, 0.25, 27.84], [0.82, 9.8, 27.71], [2.46, 5.57, 28.05], [0.82, 7.0, 28.76], [2.46, 8.5, 28.99], [0.82, 3.23, 29.37], [2.46, 1.75, 29.25], [0.82, 0.54, 30.49], [2.46, 4.6, 30.48], [0.82, 6.13, 30.6], [2.46, 9.66, 30.77], [0.82, 8.4, 32.21], [2.46, 13.69, 7.63], [0.81, 14.82, 7.93], [2.46, 11.01, 8.05], [0.82, 20.8, 8.64], [2.46, 16.48, 8.56], [0.82, 17.67, 9.36], [2.46, 19.27, 9.4], [0.82, 14.02, 9.82], [2.46, 12.56, 9.47], [0.82, 10.98, 10.5], [2.46, 15.19, 11.02], [0.82, 16.58, 11.04], [2.46, 20.27, 11.39], [2.46, 13.24, 11.97], [0.82, 19.21, 12.11], [0.82, 12.16, 12.69], [2.46, 15.92, 13.02], [0.82, 17.23, 13.06], [2.46, 21.43, 13.41], [0.82, 20.03, 14.27], [2.46, 18.54, 14.33], [0.82, 13.13, 14.58], [2.46, 14.62, 14.63], [0.82, 16.02, 15.49], [2.46, 11.82, 15.85], [0.82, 21.32, 15.89], [2.46, 17.57, 16.22], [2.46, 13.78, 16.85], [0.82, 18.66, 16.94], [0.82, 14.87, 17.57], [2.46, 11.12, 17.9], [0.82, 20.62, 17.94], [2.46, 16.42, 18.3], [0.82, 17.82, 19.16], [2.46, 19.31, 19.21], [0.82, 13.9, 19.46], [2.46, 12.41, 19.52], [0.82, 11.01, 20.38], [2.46, 15.21, 20.73], [0.82, 16.52, 20.77], [2.46, 20.28, 21.1], [2.46, 13.26, 21.73], [0.82, 19.18, 21.83], [0.82, 12.16, 22.45], [2.46, 15.92, 22.78], [0.82, 17.23, 22.82], [2.46, 21.43, 23.18], [0.82, 20.03, 24.04], [2.46, 18.54, 24.09], [0.82, 13.13, 24.35], [2.46, 14.62, 24.4], [0.82, 16.02, 25.26], [2.46, 11.82, 25.61], [0.82, 21.32, 25.65], [2.46, 17.54, 25.97], [2.46, 13.8, 26.64], [0.82, 18.65, 26.58], [0.82, 14.87, 27.42], [2.46, 11.1, 27.56], [0.82, 20.47, 27.56], [2.46, 16.4, 28.25], [0.82, 17.78, 29.16], [2.46, 19.3, 28.77], [0.82, 13.85, 29.27], [2.46, 12.26, 29.16], [0.82, 10.9, 29.79], [2.46, 14.96, 30.51], [0.82, 16.39, 30.81], [2.46, 20.47, 30.51], [0.82, 19.19, 30.93], [0.82, 0.91, 42.83], [2.46, 2.46, 41.57], [0.82, 0.91, 40.32], [2.46, 21.0, 39.01], [0.82, 0.92, 37.74], [2.46, 2.45, 36.4], [0.82, 0.87, 35.05], [2.46, 2.37, 33.73], [0.82, 0.82, 32.31], [0.82, 19.45, 42.83], [2.46, 21.0, 41.57], [0.82, 19.45, 40.32], [2.46, 17.91, 39.01], [0.82, 19.45, 37.74], [2.46, 21.0, 36.43], [0.82, 19.47, 35.15], [2.46, 20.95, 33.75], [0.82, 19.34, 32.64], [0.82, 16.36, 42.83], [2.46, 17.91, 41.57], [0.82, 16.36, 40.32], [2.46, 14.82, 39.01], [0.82, 16.36, 37.74], [2.46, 17.91, 36.46], [0.82, 16.36, 35.17], [2.46, 17.9, 33.97], [0.82, 16.39, 32.56], [0.82, 13.27, 42.83], [2.46, 14.82, 41.57], [0.82, 13.27, 40.32], [2.46, 11.73, 39.01], [0.82, 13.27, 37.74], [2.46, 14.83, 36.45], [0.82, 13.36, 35.09], [2.46, 14.91, 33.83], [0.82, 13.46, 32.43], [0.82, 10.18, 42.83], [2.46, 11.73, 41.57], [0.82, 10.18, 40.32], [2.46, 8.64, 39.01], [0.82, 10.18, 37.74], [2.46, 11.76, 36.42], [0.82, 10.23, 35.13], [2.46, 11.84, 33.83], [0.82, 10.44, 32.69], [0.82, 7.09, 42.83], [2.46, 8.64, 41.57], [0.82, 7.09, 40.32], [2.46, 5.55, 39.01], [0.82, 7.09, 37.74], [2.46, 8.63, 36.41], [0.82, 7.05, 35.08], [2.46, 8.62, 33.81], [0.82, 6.62, 32.25], [0.82, 4.0, 42.83], [2.46, 5.55, 41.57], [0.82, 4.0, 40.32], [2.46, 2.46, 39.01], [0.82, 4.0, 37.74], [2.46, 5.53, 36.42], [0.82, 3.94, 35.05], [2.46, 5.51, 33.82], [0.82, 3.87, 32.53]], "largest_force_eV_per_A": 0.052}, "notes_on_the_results": {"warnings": ["Alone, the slab of Zr₃N₄ has states deep in its gap, as a face that isn't fully reconstructed does. Its bare levels, the dipole and the work may therefore be far from a real surface's, and so may the line-up where the crystals hardly bond.", "The Fermi level has reached r²SCAN's own conduction band, whose carriers hold it back, so the barriers are less sure. The edges are read just behind the relaxed atoms."]}, "run_times": ["structure search with the learned potential PET-MAD and D3 (203 atoms): 718 s on 16 vCPUs (AMD EPYC).", "r²SCAN+rVV10 potentials and edges of a bulk crystal in our DFT code (28 atoms): 6 s on 16 vCPUs (AMD EPYC).", "HSE06 band edges of a bulk crystal in our DFT code (28 atoms): 8 s on 60 vCPUs (Intel Xeon).", "r²SCAN+rVV10 relaxation of a slab in our DFT code, 7 runs (63 to 203 atoms): 116 to 1,896 s each on 16 vCPUs (AMD EPYC, Intel Xeon).", "r²SCAN+rVV10 single point of a slab in our DFT code, 3 runs (203 atoms): 232 to 494 s each on 60 vCPUs (AMD EPYC, Intel Xeon).", "r²SCAN+rVV10 single point of a slab in our DFT code, 4 runs (63 to 140 atoms): 54 to 222 s each on 16 vCPUs (AMD EPYC, Intel Xeon)."]}